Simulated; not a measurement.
{"series": "added HX (8.2 per nm², or 2 for each (1×1) cell of the unreconstructed face), on bare α-Al₂O₃(1-102)", "what_changes": "the halogen X", "about": "These values are gathered from the members' own records, and the series may have further members that aren't given here. A pair of members is compared in the methods that have both. The methods disagree on it if two put it in opposite orders, each by more than any stated margin, and it's otherwise too close to tell if one is within that margin. Signs are counted likewise. A percentage is null where the mean size is within the margin. Agreement between methods doesn't show that they're right.", "quantities": [{"quantity": "the mean energy of HX(g) → HX(surface, split or whole), in eV", "methods_and_checks": ["r²SCAN+rVV10, on the lowest structures that a search on learned potentials and DFT's relaxations found. A mean or a change counts from the starting surface. RPBE, rev-vdW-DF2 and HSE06 are single points on the r²SCAN+rVV10 structures and lattice, and of those only rev-vdW-DF2 has dispersion. The cell keeps the untreated lattice, so a modified layer can be strained. Energies have no zero-point, thermal or spin–orbit terms, and none is a barrier. These values haven't been checked against measurements."], "members": [{"member": "F", "note": "The added atoms lie on the surface, and break none of its back bonds. Still whole: 0 of the 10 HF.", "r²SCAN+rVV10": -2.24, "RPBE": -1.56, "rev-vdW-DF2": -2.01, "HSE06": -1.93}, {"member": "Cl", "note": "Back bonds broken in the cell: 4. Added atoms that lie beneath a neighbour, other than H on N, O or a halogen: 0. Atoms other than H, N, O, S and halogens that lie over 1.2 Å from the starting places that they best match: 1 Al (up to 2.8 Å; 1 lifted by over 1.5 Å, and at most 2.3). Still whole: 0 of the 10 HCl.", "r²SCAN+rVV10": -1.57, "RPBE": -0.82, "rev-vdW-DF2": -1.39, "HSE06": -1.24}, {"member": "Br", "note": "Back bonds broken in the cell: 5. Added atoms that lie beneath a neighbour, other than H on N, O or a halogen: 1. Atoms other than H, N, O, S and halogens that lie over 1.2 Å from the starting places that they best match: 1 Al (up to 5.8 Å; 1 lifted by over 1.5 Å, and at most 4.8). Still whole: 0 of the 10 HBr.", "r²SCAN+rVV10": -1.5, "RPBE": -0.84, "rev-vdW-DF2": -1.33, "HSE06": -1.2}], "agreement": {"margin": 0.03, "all methods": {"on_each_member's_sign": {"agree": 3, "disagree": 0}, "on_each_pair's_order": {"agree": 2, "disagree": 0, "too_close_to_tell": 1}}, "RPBE against r²SCAN+rVV10": {"on_each_member's_sign": {"agree": 3, "disagree": 0}, "on_each_pair's_order": {"agree": 2, "disagree": 0, "too_close_to_tell": 1}, "mean_difference": 0.697, "mean_absolute_difference_as_percent_of_the_mean_size": 39.4, "mean_absolute_difference_in_changes_between_members_as_percent_of_their_mean_size": 12.2}, "rev-vdW-DF2 against r²SCAN+rVV10": {"on_each_member's_sign": {"agree": 3, "disagree": 0}, "on_each_pair's_order": {"agree": 3, "disagree": 0}, "mean_difference": 0.193, "mean_absolute_difference_as_percent_of_the_mean_size": 10.9, "mean_absolute_difference_in_changes_between_members_as_percent_of_their_mean_size": 8.1}, "HSE06 against r²SCAN+rVV10": {"on_each_member's_sign": {"agree": 3, "disagree": 0}, "on_each_pair's_order": {"agree": 3, "disagree": 0}, "mean_difference": 0.313, "mean_absolute_difference_as_percent_of_the_mean_size": 17.7, "mean_absolute_difference_in_changes_between_members_as_percent_of_their_mean_size": 4.1}}}, {"quantity": "the rise of the vacuum level over the slab's inside, in eV", "methods_and_checks": [{"for": ["F"], "about": "r²SCAN+rVV10, on the lowest structures that a search on learned potentials and DFT's relaxations found. A mean or a change counts from the starting surface. RPBE, rev-vdW-DF2 and HSE06 are single points on the r²SCAN+rVV10 structures and lattice, and of those only rev-vdW-DF2 has dispersion. The cell keeps the untreated lattice, so a modified layer can be strained. Energies have no zero-point, thermal or spin–orbit terms, and none is a barrier. These values haven't been checked against measurements."}, {"for": ["Cl", "Br"], "about": "r²SCAN+rVV10, on the lowest structures that a search on learned potentials and DFT's relaxations found. A mean or a change counts from the starting surface. RPBE, rev-vdW-DF2 and HSE06 are single points on the r²SCAN+rVV10 structures and lattice, and of those only rev-vdW-DF2 has dispersion. The cell keeps the untreated lattice, so a modified layer can be strained. Energies have no zero-point, thermal or spin–orbit terms, and none is a barrier. These values haven't been checked against measurements. A rebuilt layer's shift of levels depends on the structure that its search ended in, which all the methods share. In 76 such layers a second search moved it by a mean 22% (0.24 eV) in r²SCAN+rVV10, and by up to 2 eV, with a change of sign. It moved 78 plain overlayers' shifts by a mean 4%, and seven of those by 0.05 to 0.5 eV."}], "members": [{"member": "F", "r²SCAN+rVV10": 2.5, "RPBE": 2.48, "rev-vdW-DF2": 2.35, "HSE06": 2.64}, {"member": "Cl", "r²SCAN+rVV10": 2.44, "RPBE": 2.42, "rev-vdW-DF2": 2.25, "HSE06": 2.52}, {"member": "Br", "r²SCAN+rVV10": 2.61, "RPBE": 2.57, "rev-vdW-DF2": 2.39, "HSE06": 2.69}], "agreement": {"margin": 0.03, "all methods": {"on_each_member's_sign": {"agree": 3, "disagree": 0}, "on_each_pair's_order": {"agree": 3, "disagree": 0}}, "RPBE against r²SCAN+rVV10": {"on_each_member's_sign": {"agree": 3, "disagree": 0}, "on_each_pair's_order": {"agree": 3, "disagree": 0}, "mean_difference": -0.0267, "mean_absolute_difference_as_percent_of_the_mean_size": 1.1, "mean_absolute_difference_in_changes_between_members_as_percent_of_their_mean_size": 11.8}, "rev-vdW-DF2 against r²SCAN+rVV10": {"on_each_member's_sign": {"agree": 3, "disagree": 0}, "on_each_pair's_order": {"agree": 3, "disagree": 0}, "mean_difference": -0.187, "mean_absolute_difference_as_percent_of_the_mean_size": 7.4, "mean_absolute_difference_in_changes_between_members_as_percent_of_their_mean_size": 41.2}, "HSE06 against r²SCAN+rVV10": {"on_each_member's_sign": {"agree": 3, "disagree": 0}, "on_each_pair's_order": {"agree": 3, "disagree": 0}, "mean_difference": 0.1, "mean_absolute_difference_as_percent_of_the_mean_size": 4.0, "mean_absolute_difference_in_changes_between_members_as_percent_of_their_mean_size": 35.3}}}, {"quantity": "the energy to take off AlX₃(g), in eV", "methods_and_checks": ["r²SCAN+rVV10. Each value is one local removal from the lowest structure that a search found, with ligands from within 5 Å. What stays behind was only relaxed, so a value is an upper bound, and can jump by several eV between members with the atom that was within reach and how well its hole heals. All the methods share those structures, so their agreement doesn't make such a jump a trend in etching. None has been checked against a measurement. RPBE, rev-vdW-DF2 and HSE06 are single points on the r²SCAN+rVV10 structures and lattice, and of those only rev-vdW-DF2 has dispersion. The cell keeps the untreated lattice, so a modified layer can be strained. Energies have no zero-point, thermal or spin–orbit terms, and none is a barrier."], "members": [{"member": "F", "note": "Bonds cut: 5 Al–O and 2 Al–F. It had 1 of its 3 ligands, and took 2 from other atoms.", "r²SCAN+rVV10": 5.24, "RPBE": 3.12, "rev-vdW-DF2": 4.6, "HSE06": 4.28}, {"member": "Cl", "note": "Bonds cut: 1 Al–O and 2 Al–Cl. It had 3 of its 3 ligands, but by the net change it left 1 of those behind, and took 1 from other atoms.", "r²SCAN+rVV10": 2.35, "RPBE": -0.13, "rev-vdW-DF2": 1.92, "HSE06": 1.31}, {"member": "Br", "note": "Bonds cut: 1 Al–Br. It had 3 of its 3 ligands already.", "r²SCAN+rVV10": 0.69, "RPBE": -0.15, "rev-vdW-DF2": 0.59, "HSE06": 0.17}], "agreement": {"margin": 0.03, "all methods": {"on_each_member's_sign": {"agree": 1, "disagree": 2}, "on_each_pair's_order": {"agree": 2, "disagree": 0, "too_close_to_tell": 1}}, "RPBE against r²SCAN+rVV10": {"on_each_member's_sign": {"agree": 1, "disagree": 2}, "on_each_pair's_order": {"agree": 2, "disagree": 0, "too_close_to_tell": 1}, "mean_difference": -1.81, "mean_absolute_difference_as_percent_of_the_mean_size": 65.7, "mean_absolute_difference_in_changes_between_members_as_percent_of_their_mean_size": 36.0}, "rev-vdW-DF2 against r²SCAN+rVV10": {"on_each_member's_sign": {"agree": 3, "disagree": 0}, "on_each_pair's_order": {"agree": 3, "disagree": 0}, "mean_difference": -0.39, "mean_absolute_difference_as_percent_of_the_mean_size": 14.1, "mean_absolute_difference_in_changes_between_members_as_percent_of_their_mean_size": 11.9}, "HSE06 against r²SCAN+rVV10": {"on_each_member's_sign": {"agree": 3, "disagree": 0}, "on_each_pair's_order": {"agree": 3, "disagree": 0}, "mean_difference": -0.84, "mean_absolute_difference_as_percent_of_the_mean_size": 30.4, "mean_absolute_difference_in_changes_between_members_as_percent_of_their_mean_size": 11.4}}}, {"quantity": "the energy to take off H₂O(g), in eV", "methods_and_checks": ["r²SCAN+rVV10. Each value is one local removal from the lowest structure that a search found, with ligands from within 5 Å. What stays behind was only relaxed, so a value is an upper bound, and can jump by several eV between members with the atom that was within reach and how well its hole heals. All the methods share those structures, so their agreement doesn't make such a jump a trend in etching. None has been checked against a measurement. RPBE, rev-vdW-DF2 and HSE06 are single points on the r²SCAN+rVV10 structures and lattice, and of those only rev-vdW-DF2 has dispersion. The cell keeps the untreated lattice, so a modified layer can be strained. Energies have no zero-point, thermal or spin–orbit terms, and none is a barrier."], "members": [{"member": "F", "note": "Bonds cut: 3 Al–O and 1 O–H. It had 1 of its 2 ligands, and took 1 from other atoms.", "r²SCAN+rVV10": 2.92, "RPBE": 1.77, "rev-vdW-DF2": 2.6, "HSE06": 2.49}, {"member": "Cl", "note": "Bonds cut: 3 Al–O and 1 O–H. It had 1 of its 2 ligands, and took 1 from other atoms.", "r²SCAN+rVV10": 2.13, "RPBE": 1.0, "rev-vdW-DF2": 1.81, "HSE06": 1.76}, {"member": "Br", "note": "Bonds cut: 2 Al–O and 1 O–H. It had 1 of its 2 ligands, and took 1 from other atoms.", "r²SCAN+rVV10": 2.31, "RPBE": 1.8, "rev-vdW-DF2": 2.16, "HSE06": 2.1}], "agreement": {"margin": 0.03, "all methods": {"on_each_member's_sign": {"agree": 3, "disagree": 0}, "on_each_pair's_order": {"agree": 2, "disagree": 0, "too_close_to_tell": 1}}, "RPBE against r²SCAN+rVV10": {"on_each_member's_sign": {"agree": 3, "disagree": 0}, "on_each_pair's_order": {"agree": 2, "disagree": 0, "too_close_to_tell": 1}, "mean_difference": -0.93, "mean_absolute_difference_as_percent_of_the_mean_size": 37.9, "mean_absolute_difference_in_changes_between_members_as_percent_of_their_mean_size": 81.0}, "rev-vdW-DF2 against r²SCAN+rVV10": {"on_each_member's_sign": {"agree": 3, "disagree": 0}, "on_each_pair's_order": {"agree": 3, "disagree": 0}, "mean_difference": -0.263, "mean_absolute_difference_as_percent_of_the_mean_size": 10.7, "mean_absolute_difference_in_changes_between_members_as_percent_of_their_mean_size": 21.5}, "HSE06 against r²SCAN+rVV10": {"on_each_member's_sign": {"agree": 3, "disagree": 0}, "on_each_pair's_order": {"agree": 3, "disagree": 0}, "mean_difference": -0.337, "mean_absolute_difference_as_percent_of_the_mean_size": 13.7, "mean_absolute_difference_in_changes_between_members_as_percent_of_their_mean_size": 27.8}}}]}